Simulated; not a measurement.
{"series": "Adsorption of compounds of C on Si₀.₅Ge₀.₅(100)-(2×1), with one Cl on each dimer atom", "what_changes": "the ligands", "about": "These values are gathered from the members' own records, and the series may have further members that aren't given here. A pair of members is compared in the methods that have both. The methods disagree on it if two put it in opposite orders, each by more than any stated margin, and it's otherwise too close to tell if one is within that margin. Signs are counted likewise. A percentage is null where the mean size is within the margin. Agreement between methods doesn't show that they're right.", "quantities": [{"quantity": "adsorption energy, in eV", "methods_and_checks": ["Plane-wave PAW DFT, with one adsorbate in a periodic slab's cell. A learned potential proposed the poses, r²SCAN+rVV10 relaxed the best, and the other functionals took its lowest structure, which they relaxed again on metals and left as it was elsewhere, so another form may be lower in them. Each value is for the lowest structure found in which the adsorbate stays whole, counted from the clean slab and the free adsorbate, and is negative for binding. A member that reacted in every start, or in effect in its lowest structure, is missing. Reactions weren't searched for and no barrier was calculated, so a member with no remark on a lower product may be only metastable too. Members can also differ in their cell, as each one's coverage shows, and unlike surfaces in their slab's thickness and in how fully they're ended."], "members": [{"member": "CH4", "note": "0.8 per nm²; no bond to the surface; its class is unchecked against measurements", "r²SCAN+rVV10": -0.11, "rev-vdW-DF2": -0.1, "RPBE-D3": -0.11, "HSE06-D3": -0.12, "ωB97M-V": -0.12}, {"member": "CHF3", "note": "0.8 per nm²; no bond to the surface; its class is unchecked against measurements", "r²SCAN+rVV10": -0.2, "rev-vdW-DF2": -0.15, "RPBE-D3": -0.13, "HSE06-D3": -0.15, "ωB97M-V": -0.19}, {"member": "CF4", "note": "0.8 per nm²; no bond to the surface; its class is unchecked against measurements", "r²SCAN+rVV10": -0.16, "rev-vdW-DF2": -0.11, "RPBE-D3": -0.08, "HSE06-D3": -0.1, "ωB97M-V": -0.14}], "agreement": {"margin": 0.05, "all methods": {"on_each_member's_sign": {"agree": 3, "disagree": 0}, "on_each_pair's_order": {"agree": 0, "disagree": 0, "too_close_to_tell": 3}}, "rev-vdW-DF2 against r²SCAN+rVV10": {"on_each_member's_sign": {"agree": 3, "disagree": 0}, "on_each_pair's_order": {"agree": 0, "disagree": 0, "too_close_to_tell": 3}, "mean_difference": 0.0367, "mean_absolute_difference_as_percent_of_the_mean_size": 23.4, "mean_absolute_difference_in_changes_between_members_as_percent_of_their_mean_size": 44.4}, "RPBE-D3 against r²SCAN+rVV10": {"on_each_member's_sign": {"agree": 3, "disagree": 0}, "on_each_pair's_order": {"agree": 0, "disagree": 0, "too_close_to_tell": 3}, "mean_difference": 0.05, "mean_absolute_difference_as_percent_of_the_mean_size": 31.9, "mean_absolute_difference_in_changes_between_members_as_percent_of_their_mean_size": 88.9}, "HSE06-D3 against r²SCAN+rVV10": {"on_each_member's_sign": {"agree": 3, "disagree": 0}, "on_each_pair's_order": {"agree": 0, "disagree": 0, "too_close_to_tell": 3}, "mean_difference": 0.0333, "mean_absolute_difference_as_percent_of_the_mean_size": 25.5, "mean_absolute_difference_in_changes_between_members_as_percent_of_their_mean_size": 77.8}, "ωB97M-V against r²SCAN+rVV10": {"on_each_member's_sign": {"agree": 3, "disagree": 0}, "on_each_pair's_order": {"agree": 1, "disagree": 0, "too_close_to_tell": 2}, "mean_difference": 0.00667, "mean_absolute_difference_as_percent_of_the_mean_size": 8.5, "mean_absolute_difference_in_changes_between_members_as_percent_of_their_mean_size": 33.3}}}]}